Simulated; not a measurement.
{"property": "the binding of an adsorbed atom to a step, and its effect on the step's energy", "crystal": "bcc Mo", "terrace": "(110)", "step": "the step along [1-11]", "guest": "N", "series": ["Adsorbed atoms at the step along [1-11] on Mo(110), by the guest", "N adsorbed at steps, by the surface and its step"], "method": "Plane-wave PAW DFT in VASP 6.6.1, in r²SCAN+rVV10, PBEsol and RPBE, with the datasets N and Mo_pv (made for PBE), a cutoff of 400 eV and 0.3 eV of first-order Methfessel–Paxton smearing, from which the energies are extrapolated to none. In rVV10, b is 11.95. PBEsol relaxed the atoms, keeping their symmetry, until no force passed 0.019 eV/Å, with rough real-space projectors and 8 k-points in the whole zone. Each method's energy is a single point on that structure, stretched to the method's own bulk lattice, on 18 k-points in PBEsol and as dense a mesh in the others. The runs have no spin. There is no spin–orbit, zero-point or thermal term. No reconstruction was tried, though some real faces and edges have one. The slab is a (5 4 -1) vicinal face of 69 atoms, about 5 layers thick with its lowest 33 atoms held, whose terraces are 11.5 Å wide. It has one guest in each 8.1 Å along the steps. All sites share that cell and k-mesh, and the single points have a dipole correction.", "definitions": "The guest was relaxed from 4 hollow, bridge and top sites in the terrace's middle, and from 8 at the step: the hollows beside its edge or its foot, which is the lower terrace's first bare row, and the edge's bridges and tops. Of those starts, 3 were stopped after at most 15 steps, while still moving and over 0.5 eV above the lowest at the same place. Starts that ended alike are listed once, and one that slid to a repeat of a terrace's site nearer to a step is left out, though it can lie lower. Up to three sites at each place, within 0.15 eV of its lowest, then had each method's single point. No vibrations were calculated, so some sites may be saddles. Sites under the surface, at kinks or in place of a host's atom weren't tried, and may lie lower. The binding is the lowest energy in the terrace's middle less the lowest at the step, so a positive one means that the guest gathers at steps. The ratio of occupancies is the Boltzmann factor of that alone, for dilute guests in equilibrium. The change in the step's energy is for moving one guest from the terraces to each 8.1 Å of step. Distances are PBEsol's, with the edge and the terrace's plane taken at the unrelaxed sites, and neighbours' coordinates are along the step, across it towards the lower terrace, and up from the terrace. A change in the work function is from the clean slab's, is converged only to about 0.04 eV, and is left out where a run's density hadn't settled enough for that.", "known_errors": "This method missed our check against 30 observations of whether a guest gathers at steps, which asked it to beat always guessing steps. The sign of r²SCAN+rVV10's binding was right in 27 of the 29 that it was run on, and PBEsol's and RPBE's in 28 of 30, exactly as many as by that guess. Every wrong sign was that of a binding within about 0.06 eV of zero, and r²SCAN+rVV10's for Fe in Pt compared unlike magnetic states. The test is weak: only two of the observed guests stay on terraces, several were seen as rows and not as single atoms, and it doesn't test the binding's size. Those counts are for our usual k-mesh. On a denser one, r²SCAN+rVV10's binding of S on Cu(100) goes from just under zero to 0.02 eV, which makes that sign wrong too. The cell's size is the largest numerical error that we found. In PBEsol tests of guests on Cu, Mo and Ru, terraces about 1.5 times as wide moved the binding by 0.01 to 0.12 eV, which is 5 to 40% of those over 0.1 eV. From five to seven layers, that of Cu in Mo ranged from 0.30 to 0.35 eV. From five to eight, that of In in Cu fell from 0.13 to 0.09 eV, though on a denser k-mesh only from 0.11 to 0.10. Denser meshes moved four guests' bindings by at most 0.02 eV (17%), but that of S on a thinner slab of Cu(100) from 0.03 to 0.06 eV. For 40 guests on Cu and Ag that we chose for their sensitivity to the mesh, one 1.4 times as dense each way as our usual one moved the bindings by a median of 0.03 eV and by at most 0.05 eV, and those over 0.1 eV by 4 to 30%. On Al, a mesh 1.7 times as dense each way as our usual one moved them by up to 0.05 eV, which took that of Ag from 0.25 to 0.20 eV (20%). Relaxing in each method moved those of In and O on Cu, which have no spin, by under 0.01 eV (5%). In r²SCAN+rVV10 it lowered that of Mo in Cu, whose moment differs between methods, by 0.03 eV (19%). Randomly moved starts found no lower site in four cases.", "binding_to_the_step_eV": {"r²SCAN+rVV10": -0.16, "PBEsol": -0.12, "RPBE": -0.12}, "agreement": "The methods agree on its sign, and their range is 29% of their mean.", "lowest_at_the_step": {"r²SCAN+rVV10": "site 2", "PBEsol": "site 2", "RPBE": "site 2"}, "check_of_the_k_mesh": "On the relaxations' mesh, which is about 1.5 times as coarse each way, PBEsol's binding changes by +38 meV (31%), and its energies relative to the terrace by up to 38 meV. The values' own mesh usually errs by much less.", "log10_of_the_ratio_of_the_best_step_site's_occupancy_to_the_best_terrace_site's": {"25 °C": {"r²SCAN+rVV10": -2.6, "PBEsol": -2.1, "RPBE": -2.0}, "200 °C": {"r²SCAN+rVV10": -1.7, "PBEsol": -1.3, "RPBE": -1.2}, "400 °C": {"r²SCAN+rVV10": -1.2, "PBEsol": -0.9, "RPBE": -0.9}}, "change_in_the_step's_energy_at_this_coverage_meV_per_ang": {"r²SCAN+rVV10": 19, "PBEsol": 15, "RPBE": 14}, "clean_step_energy_from_thicker_slabs_meV_per_ang": {"r²SCAN+rVV10": 179, "PBEsol": 168, "RPBE": 142}, "sites": [{"site": 1, "place": "on the terrace", "nearest_atoms": "3 Mo of the terrace at 1.94 to 2.05 Å", "above_the_terrace's_plane_ang": 1.05, "energy_relative_to_the_lowest_on_the_terrace_eV": {"r²SCAN+rVV10": 0.0, "PBEsol": 0.0, "RPBE": 0.0}, "neighbours_from_the_guest_ang": ["Mo -1.33 0.93 -1.07", "Mo 0.46 -1.59 -1.06", "Mo 1.42 1.00 -1.09", "Mo -2.28 -1.66 -1.14"]}, {"site": 2, "place": "at the step", "nearest_atoms": "2 Mo of the edge at 1.96 to 1.97 Å and 1 Mo of the terrace at 1.99 Å", "beyond_the_edge_ang": -0.83, "above_the_edge_ang": 0.97, "energy_relative_to_the_lowest_on_the_terrace_eV": {"r²SCAN+rVV10": 0.16, "PBEsol": 0.12, "RPBE": 0.12}, "neighbours_from_the_guest_ang": ["Mo -1.50 0.63 -1.08", "Mo 1.40 0.83 -1.12", "Mo 0.28 -1.70 -1.00", "Mo -2.47 -1.81 -1.09", "Mo -0.62 -0.45 -3.19"]}, {"site": 3, "place": "at the step", "nearest_atoms": "1 Mo of the edge at 1.94 Å and 2 Mo of the terrace at 1.96 to 2.03 Å", "beyond_the_edge_ang": -1.64, "above_the_edge_ang": 1.03, "energy_above_this_place's_lowest_in_the_relaxations_eV": {"PBEsol": 0.16}}, {"site": 4, "place": "at the step", "nearest_atoms": "1 Mo of the terrace at 2.04 Å, 2 Mo of the foot at 2.06 to 2.10 Å and 1 Mo of the edge at 2.08 Å", "beyond_the_edge_ang": 2.1, "above_the_edge_ang": -0.92, "energy_above_this_place's_lowest_in_the_relaxations_eV": {"PBEsol": 0.19}}, {"site": 5, "place": "at the step", "nearest_atoms": "2 Mo of the edge at 1.94 Å and 1 Mo of the foot at 2.04 Å", "beyond_the_edge_ang": 1.18, "above_the_edge_ang": -0.04, "energy_above_this_place's_lowest_in_the_relaxations_eV": {"PBEsol": 0.24}}, {"site": 6, "place": "at the step", "nearest_atoms": "2 Mo of the terrace at 1.94 to 1.98 Å and 1 Mo of the foot at 1.98 Å", "beyond_the_edge_ang": 3.06, "above_the_edge_ang": -1.12, "energy_above_this_place's_lowest_in_the_relaxations_eV": {"PBEsol": 0.27}}, {"site": 7, "place": "at the step", "nearest_atoms": "2 Mo of the edge at 1.86 to 1.87 Å", "beyond_the_edge_ang": 0.59, "above_the_edge_ang": 0.98, "energy_above_this_place's_lowest_in_the_relaxations_eV": {"PBEsol": 0.46}}], "clean_slab_in_PBEsol": {"work_function_eV": 4.45, "atom_of_the_terrace": {"neighbours_within_3.3_ang": 10, "filled_d_states'_centre_relative_to_the_Fermi_level_eV": -2.32}, "atom_of_the_foot": {"neighbours_within_3.3_ang": 12, "filled_d_states'_centre_relative_to_the_Fermi_level_eV": -2.53}, "atom_of_the_edge": {"neighbours_within_3.3_ang": 8, "filled_d_states'_centre_relative_to_the_Fermi_level_eV": -2.2}}, "bulk_lattices_ang": {"r²SCAN+rVV10": {"a": 3.149}, "PBEsol": {"a": 3.128}, "RPBE": {"a": 3.174}}, "run_times": ["r²SCAN+rVV10 fit of a bulk lattice, in VASP (1 atoms): 108 s on 16 vCPUs (AMD EPYC).", "PBEsol fit of a bulk lattice, in VASP (1 atoms): 34 s on 16 vCPUs (AMD EPYC).", "RPBE fit of a bulk lattice, in VASP (1 atoms): 27 s on 16 vCPUs (Intel Xeon).", "PBEsol relaxation of a slab, in VASP (23 atoms): 602 s on 16 vCPUs (AMD EPYC).", "PBEsol relaxation of a slab, in VASP, 9 runs (70 atoms): 939 to 5,660 s each on 32 vCPUs (AMD EPYC, Intel Xeon).", "PBEsol relaxation of a slab, in VASP, which ended unfinished, 4 runs (70 atoms): 1,743 to 2,002 s each on 32 vCPUs (AMD EPYC).", "PBEsol single point of a slab, in VASP, 4 runs (69 to 70 atoms): 595 to 1,593 s each on 32 vCPUs (AMD EPYC).", "r²SCAN+rVV10 single point of a slab, in VASP, 2 runs (70 atoms): 1,669 to 2,419 s each on 32 vCPUs (AMD EPYC).", "RPBE single point of a slab, in VASP, 2 runs (70 atoms): 610 to 861 s each on 32 vCPUs (AMD EPYC, Intel Xeon)."]}